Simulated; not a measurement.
{"formula": "Y8CoAl3", "space_group": "P6_3mc", "property": "Bader charges", "method": {"name": "r²SCAN, with Bader's analysis of the density", "program": "our DFT code", "known_error": "In our tests on over 100 crystals, our DFT code's and VASP's mean charges of an element differed by 0.01 e in the median, and by about 0.3 e at most, in perchlorates, where our DFT code's match a calculation with all the electrons."}, "notes": ["Sites are numbered by element in the order of the structure's list, and are given only where an element's atoms differ by 0.05 e or more.", "A Bader charge is not an oxidation state: in a salt it's usually smaller, and in an alloy it also counts how the atoms share the space.", "Our own script averages the atoms' charges, and gives any maximum of the density on a bond between two like atoms of a non-metal or metalloid to those atoms.", "The remaining notes are on the crystal's structure and ground state.", "r²SCAN can choose the wrong magnetic order, or give one to a crystal that really has none."], "caution": "The crystal's structure or ground state is in some doubt; see the notes after the results.", "values": {"mean_charges_e": {"Y": 1.24, "Co": -2.93, "Al": -2.34}, "charges_of_unlike_sites_e": {"Y1": 1.32, "Y2": 1.25, "Y3": 1.21, "Y4": 1.25}, "mean_basin_volumes_Å3": {"Y": 19.8, "Co": 34.9, "Al": 40.1}}, "structure": {"cell": {"a": 10.243, "c": 6.896}, "sites": [["Y", "2a", 0, 0, 0], ["Y", "2b", "1/3", "2/3", 0.1039], ["Y", "6c", 0.1743, 0.8257, 0.7758], ["Y", "6c", 0.4668, 0.5332, 0.4853], ["Co", "2b", "1/3", "2/3", 0.7093], ["Al", "6c", 0.1635, 0.8365, 0.2425]], "relaxed_in": "r²SCAN", "starting_structure": "a guess, made by putting other elements into another crystal's structure, and relaxing or resizing it with learned potentials"}, "ground_state": {"method": "r²SCAN", "program": "our DFT code", "energy_above_hull_meV_per_atom": 0, "magnetic_order": "antiferromagnetic"}, "notes_on_the_results": {"notes": ["The remaining notes are on the crystal's structure and ground state.", "Calculated moments can open a gap as narrow as this crystal's in one that is really a metal, as r²SCAN's do in TaSe₂, though a real gap may also be wider."]}, "run_times": {"this_property": ["Our DFT code, r²SCAN single point with Bader charges (48 atoms, 100 k-points, spin-polarised): 6.5 min on 16 vCPUs (AMD EPYC)."]}}